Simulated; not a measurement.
{"series": "Adsorption of SiMe4 on β-Si₃N₄(0001)", "what_changes": "how the surface is ended", "about": "These values are gathered from the members' own records, and the series may have further members that aren't given here. A pair of members is compared in the methods that have both. The methods disagree on it if two put it in opposite orders, each by more than any stated margin, and it's otherwise too close to tell if one is within that margin. Signs are counted likewise. A percentage is null where the mean size is within the margin. Agreement between methods doesn't show that they're right.", "quantities": [{"quantity": "adsorption energy, in eV", "methods_and_checks": ["Plane-wave PAW DFT, with one adsorbate in a periodic slab's cell. A learned potential proposed the poses, r²SCAN+rVV10 relaxed the best, and the other functionals took its lowest structure, which they relaxed again on metals and left as it was elsewhere, so another form may be lower in them. Each value is for the lowest structure found in which the adsorbate stays whole, counted from the clean slab and the free adsorbate, and is negative for binding. A member that reacted in every start, or in effect in its lowest structure, is missing. Reactions weren't searched for and no barrier was calculated, so a member with no remark on a lower product may be only metastable too. Members can also differ in their cell, as each one's coverage shows, and unlike surfaces in their slab's thickness and in how fully they're ended."], "members": [{"member": "bare β-Si₃N₄(0001)", "note": "0.7 per nm²; C bonded to the surface's Si at 2.01 Å; counted from a metastable form of the clean slab; the search also met a lower product of a reaction, at -7.72 eV in r²SCAN+rVV10; its class is unchecked against measurements", "r²SCAN+rVV10": -1.19, "rev-vdW-DF2": -1.04, "RPBE-D3": -0.99, "HSE06-D3": -1.36, "ωB97M-V": -1.2}, {"member": "β-Si₃N₄(0001) with 6.0 F and 6.0 NH per nm²", "note": "0.7 per nm²; no bond to the surface; its class is unchecked against measurements", "r²SCAN+rVV10": -0.37, "rev-vdW-DF2": -0.31, "RPBE-D3": -0.37, "HSE06-D3": -0.42, "ωB97M-V": -0.4}, {"member": "β-Si₃N₄(0001) with 6.0 NH₂ and 6.0 NH per nm²", "note": "0.7 per nm²; no bond to the surface; its class is unchecked against measurements", "r²SCAN+rVV10": -0.42, "rev-vdW-DF2": -0.36, "RPBE-D3": -0.46, "HSE06-D3": -0.48, "ωB97M-V": -0.45}, {"member": "β-Si₃N₄(0001) with 6.0 OH and 6.0 NH per nm²", "note": "0.7 per nm²; no bond to the surface; counted from a metastable form of the clean slab; its class is unchecked against measurements", "r²SCAN+rVV10": -0.38, "rev-vdW-DF2": -0.31, "RPBE-D3": -0.38, "HSE06-D3": -0.43, "ωB97M-V": -0.42}], "agreement": {"margin": 0.05, "all methods": {"on_each_member's_sign": {"agree": 4, "disagree": 0}, "on_each_pair's_order": {"agree": 3, "disagree": 0, "too_close_to_tell": 3}}, "rev-vdW-DF2 against r²SCAN+rVV10": {"on_each_member's_sign": {"agree": 4, "disagree": 0}, "on_each_pair's_order": {"agree": 3, "disagree": 0, "too_close_to_tell": 3}, "mean_difference": 0.085, "mean_absolute_difference_as_percent_of_the_mean_size": 14.4, "mean_absolute_difference_in_changes_between_members_as_percent_of_their_mean_size": 11.2}, "RPBE-D3 against r²SCAN+rVV10": {"on_each_member's_sign": {"agree": 4, "disagree": 0}, "on_each_pair's_order": {"agree": 3, "disagree": 0, "too_close_to_tell": 3}, "mean_difference": 0.04, "mean_absolute_difference_as_percent_of_the_mean_size": 10.2, "mean_absolute_difference_in_changes_between_members_as_percent_of_their_mean_size": 28.8}, "HSE06-D3 against r²SCAN+rVV10": {"on_each_member's_sign": {"agree": 4, "disagree": 0}, "on_each_pair's_order": {"agree": 3, "disagree": 0, "too_close_to_tell": 3}, "mean_difference": -0.0825, "mean_absolute_difference_as_percent_of_the_mean_size": 14.0, "mean_absolute_difference_in_changes_between_members_as_percent_of_their_mean_size": 14.8}, "ωB97M-V against r²SCAN+rVV10": {"on_each_member's_sign": {"agree": 4, "disagree": 0}, "on_each_pair's_order": {"agree": 3, "disagree": 0, "too_close_to_tell": 3}, "mean_difference": -0.0275, "mean_absolute_difference_as_percent_of_the_mean_size": 4.7, "mean_absolute_difference_in_changes_between_members_as_percent_of_their_mean_size": 3.6}}}]}